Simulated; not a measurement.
{"formula": "Y2Al3Sn4", "space_group": "Cmce", "property": "orbital make-up of the electronic states", "method": {"name": "r²SCAN, with Löwdin's projections of the states", "program": "our DFT code", "known_error": "In our tests on 61 crystals, our DFT code and VASP agreed within 0.05 eV on a centre and 1 point on a share nine times in ten, but another choice of orbitals often changes a share by 10 to 60% of itself, and typically moves a centre by 0.1 eV, or by 0.3 for an early metal's d and 0.7 for a metal's p."}, "notes": ["Our DFT code projects the states on free atoms' orbitals, made orthogonal by Löwdin's method, and our own script averages over energy, so counts and shares are approximate.", "A shell's centre is the mean energy of the middle 80% of its filled states, over all its element's atoms, and its marks are the means around their 10% and 90% points. Its count includes its share of the bonds, so a formally empty shell has one too.", "Energies are from the Fermi level, and states are counted down to −17 eV. A shell may have gaps between its marks, so its centre is a mean and needn't be a level. Weight in a distant band can pull a mark far out, and the centre too.", "Densities of states are of both spins, and are converged to about 5%, except beside narrow peaks and in dips. Those at the Fermi level are averaged over about 0.1 eV, so beside a steep edge they take in its tail.", "The rest of the states lies in shells that aren't named, such as most elements' outer s, or in no orbital, as between the atoms. Most metals' empty p shells aren't projected on, so their neighbours' counts and shares take in part of that weight.", "The d shell of Y is wide enough to take in part of the neighbours' states, so its weight in the filled states and at the Fermi level can be too high.", "These states are calculated without spin–orbit coupling, which would split Sn 5p."], "structure": {"cell": {"a": 6.344, "b": 15.449, "c": 8.605}, "sites": [["Y", "8f", 0, 0.1181, 0.4237], ["Al", "4a", 0, 0, 0], ["Al", "8e", 0.25, 0.2802, 0.25], ["Sn", "8e", 0.25, 0.4566, 0.25], ["Sn", "8f", 0, 0.1836, 0.0513]], "relaxed_in": "r²SCAN", "starting_structure": "a guess, made by putting other elements into a known structure and scaling its cell"}, "values": {"filled_shells": {"Y 4d": {"electrons_per_atom": 2.1, "centre_eV": -2.66, "lower_mark_eV": -7.3, "upper_mark_eV": -0.5}, "Al 3p": {"electrons_per_atom": 2.0, "centre_eV": -4.53, "lower_mark_eV": -9.2, "upper_mark_eV": -1.4}, "Sn 5s": {"electrons_per_atom": 1.3, "centre_eV": -7.67, "lower_mark_eV": -10.4, "upper_mark_eV": -2.5}, "Sn 5p": {"electrons_per_atom": 2.8, "centre_eV": -3.32, "lower_mark_eV": -7.1, "upper_mark_eV": -0.9}}, "states_at_the_fermi_level_per_eV_per_atom": 0.32, "mean_states_per_eV_per_atom_in_ranges_from_the_fermi_level": {"−1.5 to 0 eV": 0.37, "−0.3 to 0 eV": 0.29, "0 to 0.3 eV": 0.36, "0 to 1.5 eV": 0.62}, "shares_at_the_fermi_level_percent": {"Y 4d": 33, "Sn 5p": 27, "Al 3p": 15, "Sn 5s": 6, "the rest": 19}, "states_at_the_fermi_level_per_eV_per_atom_of_its_element": {"Y 4d": 0.48, "Al 3p": 0.15, "Sn 5s": 0.044, "Sn 5p": 0.2}}, "ground_state": {"method": "r²SCAN", "program": "our DFT code", "energy_above_hull_meV_per_atom": 127, "magnetic_order": "none"}, "notes_on_the_results": {"notes": ["Within 1.5 eV of the Fermi level the density of states, per eV and atom and averaged over about 0.1 eV, is highest (0.78) at +0.65 eV. Within 1.5 eV of the Fermi level it is lowest (0.24) at −0.40 eV."]}, "run_times": {"this_property": ["Our DFT code, r²SCAN single point with density of states (18 atoms, 144 k-points, 968-point k-mesh for the density of states): 74 s on 16 vCPUs (AMD EPYC)."]}}